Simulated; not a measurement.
{"series": "Paramagnetic defects on a site of Hf in hafnon, HfSiO₄, at the charge 0", "what_changes": "what is there (a small v is a vacancy)", "about": "These values are gathered from the members' own records, and the series may have further members that aren't given here. A pair of members is compared in the methods that have both. The methods disagree on it if two put it in opposite orders, each by more than any stated margin, and it's otherwise too close to tell if one is within that margin. Signs are counted likewise. A percentage is null where the mean size is within the margin. Agreement between methods doesn't show that they're right.", "quantities": [{"quantity": "the principal hyperfine coupling of ¹⁷⁷Hf, for the shell and along the axis where it's largest in HSE06, in MHz", "methods_and_checks": ["These are calculated by DFT in VASP, in HSE06, a dielectric-dependent PBE0, r²SCAN and PBEsol, all at HSE06's static structure, with no spin–orbit coupling. Even in the hybrids, a small isotropic part can be off by tens of per cent or more for that reason, as each record's tests on radicals show. Each cell has one k-point. For the same spin density a coupling goes as 1/S. Against measured couplings, HSE06's median error in size was 7% for nuclei other than transition-metal guests' own, which passed our check, and 39% for those, which missed it: d³ and d⁵ ions were too small, and the d⁷ and d⁸ ions of Co, Ni and Cu too large."], "members": [{"member": "Bi_Hf, S = 1/2", "HSE06": -4.68, "DD-PBE0": -4.69, "r²SCAN": -4.68, "PBEsol": -3.85}, {"member": "Co_Hf, S = 5/2", "HSE06": -3.63, "DD-PBE0": -3.65, "r²SCAN": -3.41, "PBEsol": -2.4}, {"member": "Cu_Hf, S = 3/2", "note": "another state is close; the PAW file's error in its metal's a is large; perhaps not the lowest state", "HSE06": -6.1, "DD-PBE0": -6.11, "r²SCAN": -5.98, "PBEsol": -4.83}, {"member": "Fe_Hf, S = 3", "note": "another state is close", "HSE06": -3.17, "DD-PBE0": -3.22, "r²SCAN": -2.97, "PBEsol": -2.17}, {"member": "La_Hf, S = 1/2", "HSE06": -18.9, "DD-PBE0": -19.4, "r²SCAN": -16.9, "PBEsol": -13.1}, {"member": "Mn_Hf, S = 3/2", "HSE06": 2.85, "DD-PBE0": 2.84, "r²SCAN": 2.56, "PBEsol": 2.72}, {"member": "Ni_Hf, S = 1", "note": "the PAW file's error in its metal's a is large", "HSE06": -1.63, "DD-PBE0": -1.6, "r²SCAN": -2.03, "PBEsol": -2.28}, {"member": "Sb_Hf, S = 1/2", "note": "never the lowest charge", "HSE06": 3.54, "DD-PBE0": 3.46, "r²SCAN": 4.04, "PBEsol": 5.0}, {"member": "Sc_Hf, S = 1/2", "note": "perhaps not the lowest state", "HSE06": -18.7, "DD-PBE0": -19.0, "r²SCAN": -15.9, "PBEsol": -11.0}, {"member": "V_Hf, S = 1/2", "HSE06": 1.59, "DD-PBE0": 1.6, "r²SCAN": 1.41, "PBEsol": 0.91}, {"member": "Y_Hf, S = 1/2", "HSE06": -19.5, "DD-PBE0": -19.9, "r²SCAN": -16.9, "PBEsol": -12.5}], "agreement": {"margin": 1.0, "all methods": {"on_each_member's_sign": {"agree": 10, "disagree": 0, "too_close_to_tell": 1}, "on_each_pair's_order": {"agree": 47, "disagree": 0, "too_close_to_tell": 8}}, "DD-PBE0 against HSE06": {"on_each_member's_sign": {"agree": 11, "disagree": 0}, "on_each_pair's_order": {"agree": 50, "disagree": 0, "too_close_to_tell": 5}, "mean_difference": -0.122, "mean_absolute_difference_as_percent_of_the_mean_size": 1.7, "mean_absolute_difference_in_changes_between_members_as_percent_of_their_mean_size": 2.0}, "r²SCAN against HSE06": {"on_each_member's_sign": {"agree": 11, "disagree": 0}, "on_each_pair's_order": {"agree": 49, "disagree": 0, "too_close_to_tell": 6}, "mean_difference": 0.688, "mean_absolute_difference_as_percent_of_the_mean_size": 11.0, "mean_absolute_difference_in_changes_between_members_as_percent_of_their_mean_size": 12.9}, "PBEsol against HSE06": {"on_each_member's_sign": {"agree": 10, "disagree": 0, "too_close_to_tell": 1}, "on_each_pair's_order": {"agree": 47, "disagree": 0, "too_close_to_tell": 8}, "mean_difference": 2.26, "mean_absolute_difference_as_percent_of_the_mean_size": 32.9, "mean_absolute_difference_in_changes_between_members_as_percent_of_their_mean_size": 33.6}}}, {"quantity": "the principal hyperfine coupling of ¹⁷O, for the shell and along the axis where it's largest in HSE06, in MHz", "methods_and_checks": ["These are calculated by DFT in VASP, in HSE06, a dielectric-dependent PBE0, r²SCAN and PBEsol, all at HSE06's static structure, with no spin–orbit coupling. Even in the hybrids, a small isotropic part can be off by tens of per cent or more for that reason, as each record's tests on radicals show. Each cell has one k-point. For the same spin density a coupling goes as 1/S. Against measured couplings, HSE06's median error in size was 7% for nuclei other than transition-metal guests' own, which passed our check, and 39% for those, which missed it: d³ and d⁵ ions were too small, and the d⁷ and d⁸ ions of Co, Ni and Cu too large."], "members": [{"member": "Bi_Hf, S = 1/2", "HSE06": -97.7, "DD-PBE0": -99.4, "r²SCAN": -96.5, "PBEsol": -80.7}, {"member": "Co_Hf, S = 5/2", "HSE06": -56.7, "DD-PBE0": -57.9, "r²SCAN": -51.5, "PBEsol": -29.3}, {"member": "Cu_Hf, S = 3/2", "note": "another state is close; the PAW file's error in its metal's a is large; perhaps not the lowest state", "HSE06": -95.3, "DD-PBE0": -97.6, "r²SCAN": -93.5, "PBEsol": -60.2}, {"member": "Fe_Hf, S = 3", "note": "another state is close", "HSE06": -46.4, "DD-PBE0": -47.4, "r²SCAN": -46.3, "PBEsol": -29.3}, {"member": "La_Hf, S = 1/2", "HSE06": -239.0, "DD-PBE0": -244.0, "r²SCAN": -241.0, "PBEsol": -167.0}, {"member": "Mn_Hf, S = 3/2", "HSE06": 13.9, "DD-PBE0": 14.5, "r²SCAN": 8.24, "PBEsol": 6.31}, {"member": "Ni_Hf, S = 1", "note": "the PAW file's error in its metal's a is large", "HSE06": -32.3, "DD-PBE0": -31.9, "r²SCAN": -35.5, "PBEsol": -39.9}, {"member": "Sb_Hf, S = 1/2", "note": "never the lowest charge", "HSE06": -116.0, "DD-PBE0": -117.0, "r²SCAN": -117.0, "PBEsol": -101.0}, {"member": "Sc_Hf, S = 1/2", "note": "perhaps not the lowest state", "HSE06": -260.0, "DD-PBE0": -266.0, "r²SCAN": -242.0, "PBEsol": -143.0}, {"member": "V_Hf, S = 1/2", "HSE06": 14.0, "DD-PBE0": 14.1, "r²SCAN": 15.2, "PBEsol": 9.34}, {"member": "Y_Hf, S = 1/2", "HSE06": -236.0, "DD-PBE0": -241.0, "r²SCAN": -232.0, "PBEsol": -153.0}], "agreement": {"margin": 1.0, "all methods": {"on_each_member's_sign": {"agree": 11, "disagree": 0}, "on_each_pair's_order": {"agree": 49, "disagree": 4, "too_close_to_tell": 2}}, "DD-PBE0 against HSE06": {"on_each_member's_sign": {"agree": 11, "disagree": 0}, "on_each_pair's_order": {"agree": 54, "disagree": 0, "too_close_to_tell": 1}, "mean_difference": -2.01, "mean_absolute_difference_as_percent_of_the_mean_size": 2.0, "mean_absolute_difference_in_changes_between_members_as_percent_of_their_mean_size": 2.3}, "r²SCAN against HSE06": {"on_each_member's_sign": {"agree": 11, "disagree": 0}, "on_each_pair's_order": {"agree": 53, "disagree": 0, "too_close_to_tell": 2}, "mean_difference": 1.79, "mean_absolute_difference_as_percent_of_the_mean_size": 3.6, "mean_absolute_difference_in_changes_between_members_as_percent_of_their_mean_size": 5.6}, "PBEsol against HSE06": {"on_each_member's_sign": {"agree": 11, "disagree": 0}, "on_each_pair's_order": {"agree": 49, "disagree": 4, "too_close_to_tell": 2}, "mean_difference": 33.1, "mean_absolute_difference_as_percent_of_the_mean_size": 33.4, "mean_absolute_difference_in_changes_between_members_as_percent_of_their_mean_size": 39.9}}}, {"quantity": "the principal hyperfine coupling of ²⁹Si, for the shell and along the axis where it's largest in HSE06, in MHz", "methods_and_checks": ["These are calculated by DFT in VASP, in HSE06, a dielectric-dependent PBE0, r²SCAN and PBEsol, all at HSE06's static structure, with no spin–orbit coupling. Even in the hybrids, a small isotropic part can be off by tens of per cent or more for that reason, as each record's tests on radicals show. Each cell has one k-point. For the same spin density a coupling goes as 1/S. Against measured couplings, HSE06's median error in size was 7% for nuclei other than transition-metal guests' own, which passed our check, and 39% for those, which missed it: d³ and d⁵ ions were too small, and the d⁷ and d⁸ ions of Co, Ni and Cu too large."], "members": [{"member": "Bi_Hf, S = 1/2", "HSE06": -9.09, "DD-PBE0": -9.19, "r²SCAN": -9.24, "PBEsol": -9.92}, {"member": "Co_Hf, S = 5/2", "HSE06": 6.4, "DD-PBE0": 6.45, "r²SCAN": 6.01, "PBEsol": 4.28}, {"member": "Cu_Hf, S = 3/2", "note": "another state is close; the PAW file's error in its metal's a is large; perhaps not the lowest state", "HSE06": 9.83, "DD-PBE0": 9.86, "r²SCAN": 9.99, "PBEsol": 8.61}, {"member": "Fe_Hf, S = 3", "note": "another state is close", "HSE06": 4.96, "DD-PBE0": 5.03, "r²SCAN": 4.88, "PBEsol": 3.81}, {"member": "La_Hf, S = 1/2", "HSE06": 26.4, "DD-PBE0": 26.9, "r²SCAN": 25.1, "PBEsol": 19.4}, {"member": "Mn_Hf, S = 3/2", "HSE06": -7.72, "DD-PBE0": -7.84, "r²SCAN": -6.7, "PBEsol": -6.14}, {"member": "Ni_Hf, S = 1", "note": "the PAW file's error in its metal's a is large", "HSE06": -6.86, "DD-PBE0": -6.72, "r²SCAN": -7.72, "PBEsol": -9.48}, {"member": "Sb_Hf, S = 1/2", "note": "never the lowest charge", "HSE06": -16.8, "DD-PBE0": -16.8, "r²SCAN": -17.4, "PBEsol": -17.7}, {"member": "Sc_Hf, S = 1/2", "note": "perhaps not the lowest state", "HSE06": 25.9, "DD-PBE0": 26.4, "r²SCAN": 24.1, "PBEsol": 16.9}, {"member": "V_Hf, S = 1/2", "HSE06": -4.07, "DD-PBE0": -4.09, "r²SCAN": -4.29, "PBEsol": -2.86}, {"member": "Y_Hf, S = 1/2", "HSE06": 24.9, "DD-PBE0": 25.3, "r²SCAN": 23.4, "PBEsol": 17.3}], "agreement": {"margin": 1.0, "all methods": {"on_each_member's_sign": {"agree": 11, "disagree": 0}, "on_each_pair's_order": {"agree": 50, "disagree": 1, "too_close_to_tell": 4}}, "DD-PBE0 against HSE06": {"on_each_member's_sign": {"agree": 11, "disagree": 0}, "on_each_pair's_order": {"agree": 52, "disagree": 0, "too_close_to_tell": 3}, "mean_difference": 0.132, "mean_absolute_difference_as_percent_of_the_mean_size": 1.4, "mean_absolute_difference_in_changes_between_members_as_percent_of_their_mean_size": 1.4}, "r²SCAN against HSE06": {"on_each_member's_sign": {"agree": 11, "disagree": 0}, "on_each_pair's_order": {"agree": 52, "disagree": 0, "too_close_to_tell": 3}, "mean_difference": -0.52, "mean_absolute_difference_as_percent_of_the_mean_size": 5.7, "mean_absolute_difference_in_changes_between_members_as_percent_of_their_mean_size": 5.3}, "PBEsol against HSE06": {"on_each_member's_sign": {"agree": 11, "disagree": 0}, "on_each_pair's_order": {"agree": 50, "disagree": 0, "too_close_to_tell": 5}, "mean_difference": -2.7, "mean_absolute_difference_as_percent_of_the_mean_size": 24.6, "mean_absolute_difference_in_changes_between_members_as_percent_of_their_mean_size": 22.3}}}]}